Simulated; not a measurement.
{"formula": "InTa3(PO4)6", "space_group": "Pc", "property": "effective masses", "method": {"name": "r²SCAN without spin–orbit coupling or phonons, as the bare bands' conductivity masses, averaged over each edge's carriers at 300 K", "program": "The DFT code and BoltzTraP2 26.3.1"}, "notes": ["A carrier's mass is the harmonic mean over directions.", "The distance to the next band is the least at one k-point, among the states within 0.1 eV of the edge.", "A density-of-states mass gives the effective density of states at 300 K, and can lie under the conductivity mass where a band isn't parabolic.", "Spin–orbit coupling on its heavy atoms can change the masses markedly.", "Coordinates of k are in the reciprocal axes of the conventional cell.", "The remaining notes are on the crystal's structure and ground state.", "In a wide-gap oxide of Ti, V, Nb, Ta, Mo or W, the gap in r²SCAN is typically 0 to 15% below the measured edge of absorption, by our tests."], "caution": "Some of these results are doubtful; see the notes after them.", "values": {"electron_mass_mₑ": 5.8, "electron_masses_by_direction_mₑ": {"at 11° from the normal to the ab plane": 3.6, "at 11° from a": 7.8, "along b": 9.1}, "electron_density_of_states_mass_mₑ": 6.7, "effective_density_of_conduction_states_at_300_K_per_cm3": 4.4e+20, "conduction_bottom_at": "near k = (0.47, 0.5, −0.52)", "distance_to_the_next_conduction_band_eV": 0.0, "hole_mass_mₑ": 19, "hole_masses_by_direction_mₑ": {"at 16° from the normal to the ab plane": 16, "along b": 20, "at 16° from a": 22}, "hole_density_of_states_mass_mₑ": 11, "effective_density_of_valence_states_at_300_K_per_cm3": 9.7e+20, "valence_top_at": "near k = (0.3, 0, −0.75)", "distance_to_the_next_valence_band_eV": 0.0}, "structure": {"cell": {"a": 8.687, "b": 8.8, "c": 14.916, "beta": 125.13}, "sites": [["In", "2a", 0.001, 0.2182, 0.0006], ["Ta", "2a", 0.2389, 0.2181, 0.7386], ["Ta", "2a", 0.5083, 0.2838, 0.5058], ["Ta", "2a", 0.7405, 0.2826, 0.2375], ["P", "2a", 0.1157, 0.1407, 0.4737], ["P", "2a", 0.3428, 0.3625, 0.9762], ["P", "2a", 0.408, 0.1379, 0.2642], ["P", "2a", 0.6198, 0.3673, 0.7635], ["P", "2a", 0.8351, 0.002, 0.6183], ["P", "2a", 0.9086, 0.4985, 0.6267], ["O", "2a", 0.0107, 0.1028, 0.6934], ["O", "2a", 0.0777, 0.0254, 0.9513], ["O", "2a", 0.093, 0.4069, 0.6904], ["O", "2a", 0.1752, 0.1877, 0.5888], ["O", "2a", 0.1828, 0.3672, -0.0126], ["O", "2a", 0.2259, 0.199, 0.1694], ["O", "2a", 0.2743, 0.1845, 0.4611], ["O", "2a", 0.3052, 0.2497, 0.8858], ["O", "2a", 0.3777, 0.4801, 0.4449], ["O", "2a", 0.3901, 0.0306, 0.7855], ["O", "2a", 0.4604, 0.3361, 0.7778], ["O", "2a", 0.4712, 0.2278, 0.3691], ["O", "2a", 0.537, 0.3376, 0.6422], ["O", "2a", 0.5296, 0.3125, 0.0828], ["O", "2a", 0.5705, 0.1505, 0.2503], ["O", "2a", 0.6566, 0.0978, 0.5746], ["O", "2a", 0.663, 0.4603, 0.2832], ["O", "2a", 0.7475, 0.3828, 0.5623], ["O", "2a", 0.7874, 0.2684, 0.8351], ["O", "2a", 0.8341, 0.0651, 0.0259], ["O", "2a", 0.8343, 0.1182, 0.1937], ["O", "2a", 0.8972, 0.3928, 0.0469], ["O", "2a", 0.8896, 0.4255, 0.2134], ["O", "2a", 0.9443, 0.2404, 0.3903]], "relaxed_in": "r²SCAN", "starting_structure": "a guess, made by putting other elements into another crystal's structure, and relaxing or resizing it with learned potentials"}, "ground_state": {"method": "r²SCAN", "program": "dft", "energy_above_hull_meV_per_atom": 0, "magnetic_order": "none"}, "notes_on_the_results": {"on_the_method": {"known_error": "We have no test on bands as narrow as its electrons' and holes', whose masses depend strongly on the functional, and whose real carriers often hop as small polarons."}}, "run_times": {"this_property": ["r²SCAN single point with band energies, 6 runs (68 atoms, 12 k-points): from 16 s (bands at 2 k-points) to 5.8 min (bands at 320 k-points) on 16 vCPUs, summing to 18 min.", "BoltzTraP2, band interpolation and Boltzmann transport (68 atoms, 26 bands, 243 irreducible k-points): 5 s on 4 vCPUs (Intel Xeon).", "Together these used 4.9 vCPU-hours."]}}